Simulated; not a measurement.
{"film": "amorphous InGaZnO₄ of low density (5.53 g/cm³)", "defect": "one added Cl", "series": "Added Cl atoms in amorphous InGaZnO₄ of low density (5.53 g/cm³), from site to site", "method": "Plane-wave PAW DFT in our DFT code, at the one k-point (¼, ¼, ¼) and at the film's own fixed lattice. r²SCAN found the structures, with the middle of a smooth cutoff at 330 eV in the searches and then at 540 eV. HSE06, DD-PBE0 and HISS are single points at those structures, at 510 eV. DD-PBE0 has 1/ε∞ = 0.292 of exact exchange, by the film's calculated ε∞, and HISS is a double range-separated hybrid. An even number of electrons was relaxed without spin, and then tested for a lower magnetic state in r²SCAN, but not in the hybrids. \"HSE06, relaxed\" is no single point, but has each structure converged again in HSE06. At each charge DFT relaxed starting structures about the site. Where a first round of those gave a form of the wanted sort, with an even number of electrons, a learned potential proposed more. The lowest form of that sort was taken, which needn't be the lowest in the cell. Where hops were searched, it then settled, step by step, into any lower minimum that it reaches with its charge kept, either over less than 0.2 eV or, if that minimum is no hop away, by a way no higher than its lowest hop. The film wasn't annealed about it. Only the ion Cl⁻ was searched, between the film's atoms or in the place of an O that it pushes out. The first starts lay within about 3.5 Å of the chosen O, and were followed wherever they relaxed to. A hop moves the defect by over 1.5 Å, or changes which anions are bonded to each other. It keeps its charge all the way, and in r²SCAN has a barrier back of at least 0.15 eV. Ways on which the charge leaves for a band weren't aimed at, and don't count. A move of under 2.5 Å counts only if the ion both loses a metal and gains one. Changing places with an O was hardly searched. A hop may only cross the void that it's in, and leaving that can take several times as much, so the lowest doesn't show how mobile it is. A hop's barrier is r²SCAN's highest saddle over the start, with no zero-point energy or correction for images. Where it has several, those within 0.1 eV of that one were tested too, and some lower ones, as where its prefactor is large. Its rate adds the waiting time over any of them that lengthens the wait by a quarter or more in some method. An untested one may still be the slowest. A rate is along that one way, and counts no time in any minimum but the start. A hop's end may fall further. A single hop may be undone, so these aren't the activation energies of diffusion. Climbing-image nudged elastic bands (NEBs) ran towards the likeliest neighbouring minima. A saddle was sought at each hump, and any that converged was relaxed down both sides, until saddles, or NEBs with no hump, joined the two ends, or a few rounds had run. The lowest hops found are given, with each sort of end in turn. Rates are from harmonic transition-state theory with quantum modes and no thermal expansion, times Skodje and Truhlar's tunnelling factor for a parabolic barrier. A prefactor is one saddle's rate divided by exp(−barrier/kT), so it includes the zero-point energy, which the barrier leaves out. Every method's rate has r²SCAN's prefactor, in which any other mode within 15 cm⁻¹ of zero counts as 15. The modes are the whole cell's, at the lower cutoff. Structures and charges are r²SCAN's. A way that was still unjoined after a few rounds of NEBs was dropped, unless those put it under every joined hop, in which case more were run. In, Ga and Zn count as bonded to O, F or N within 2.65, 2.35 and 2.5 Å, and to Cl within 0.35 more. Two anions are bonded within 2.1 Å, or 2.3 with Cl. A metal's count of O leaves out an added O₂. Its bond to O is broken or made if it passes that length by 0.15 Å on both sides.", "film's_making": "The film is modelled by 8 cubic, periodic and stoichiometric cells of 168 atoms, with no surface and no hydrogen of their own. A learned potential cooled each from a melt, at 10 K/ps from 1,900 to 700 K, in a swollen box that it then released, which left it less dense, with wider voids. r²SCAN relaxed the cells to zero pressure, though a cube keeps a shear stress of about 1 GPa, and aged them: it put a vacancy (neutral, and +2) or a proton at each O, or a hydride beside each metal atom, relaxed, undid that and relaxed again, and kept any form that was over 0.04 eV lower with no O–O or metal–metal bond. A wider search can still find lower ones. A sputtered or ALD film isn't made so, and its structure may differ.", "known_errors": "At 14 sites of seven such defects in two compositions, r²SCAN's search was repeated with about twice the starts and paths. Two, of F and Cl in an O's place, found lower starts and hadn't ended. Of the others' 14 lowest barriers, eight stayed within 0.05 eV, and six fell, by 3 to 23%, so a lower hop is often missed. Converged again in cells four times as large, in r²SCAN at the lower cutoff, 13 barriers moved by 0.06 eV (root mean square; 4% of their mean), and one of them by about 20%. Another, which moves 26 atoms, didn't converge there. At the same structures, 94 r²SCAN barriers, none of them O₂'s, differed in VASP by 0.05 eV (root mean square; 4% of their mean), and the oxide ion's by 9%. Against the RPA at the same structures, 131 barriers of F, Cl, N₂ and the oxide ion differed by 8% in r²SCAN, 4% in HSE06, 5% in DD-PBE0 and 14% in HISS (root mean squares, over their mean of 1.3 eV). These defects' prefactors weren't tested, and nor was the harmonic approximation.", "lab_check": "We know of no measured barrier or rate that is surely this defect's, so these values are unchecked.", "cell": {"atoms": "In24 Ga24 Zn24 O96", "side_Å": 13.16, "film's_density_g/cm³": 5.53}, "site": "cell 4, site 130, an O that was chosen at random, apart from its cell's others", "charges": [{"charge": "−1", "start": {"it_is": "a chloride ion", "its_anions": [{"atom": "Cl", "its_metals_(and_how_many_O_each_has)": "Ga at 2.45 Å (4 O), In at 2.69 Å (5 O)", "Bader_charge_e": -0.7}]}, "search": "21 relaxations at neighbouring places, 29 NEBs and 19 saddles, some of which may be the same", "hops": [{"hop": "Cl moves to another place", "its_move_Å": 2.55, "its_metals": {"kept": "none", "lost": "InGa", "gained": "Ga"}, "saddles_on_the_way": 2, "film's_change": {"furthest_move": "Cl by 2.55 Å", "move_over_0.5_Å": "1 Cl, 4 O, 5 Zn and 2 Ga", "bonds_broken": "2 Ga–O and 4 Zn–O", "bonds_made": "1 In–O and 6 Zn–O"}, "saddle": {"its_unstable_mode_moves_most": "O", "its_anions": [{"atom": "Cl", "its_metals_(and_how_many_O_each_has)": "Ga at 2.27 Å (3 O)", "Bader_charge_e": -0.64}], "moving_O's_metals": "Ga at 1.87 Å (5 O), Zn at 1.93 Å (4 O)", "atoms_within_3.5_Å_of_the_moving_O_xyz": "O 0.00 0.00 0.00; Ga 0.54 0.72 -1.64; Zn -1.66 -0.71 0.67; O 2.43 -0.15 -0.80; Zn 1.41 -1.85 -1.12; Zn 0.77 -2.07 1.68; Ga 0.59 2.28 1.62; O -0.91 -1.44 2.35; O -1.13 1.00 -2.50; O 0.72 -0.86 -2.75; Cl -1.66 2.32 1.28; O 0.52 -3.23 0.02; O -3.32 0.13 0.04; O 2.36 2.07 1.16; In 3.17 0.17 1.29", "imaginary_wavenumber_cm⁻¹": 115}, "end": {"it_is": "a chloride ion", "its_anions": [{"atom": "Cl", "its_metals_(and_how_many_O_each_has)": "Ga at 2.18 Å (3 O)", "Bader_charge_e": -0.64}]}, "end_over_the_start_eV": {"r²SCAN": 1.05, "HSE06": 1.05, "DD-PBE0": 1.01, "HISS": 0.95, "HSE06, relaxed": 1.05}, "barrier_eV": {"r²SCAN": 1.37, "HSE06": 1.41, "DD-PBE0": 1.41, "HISS": 1.41, "HSE06, relaxed": 1.4}, "barrier's_range_across_methods": {"eV": 0.04, "percent_of_their_mean": 3}, "zero-point_change_eV": -0.01, "rates": {"100 °C": {"prefactor_THz": 13.0, "log10_of_the_rate_per_second": {"r²SCAN": -5.4, "HSE06": -5.9, "DD-PBE0": -5.9, "HISS": -5.9, "HSE06, relaxed": -5.9}, "range_in_decades": 0.6}, "250 °C": {"prefactor_THz": 14.0, "log10_of_the_rate_per_second": {"r²SCAN": -0.1, "HSE06": -0.4, "DD-PBE0": -0.4, "HISS": -0.4, "HSE06, relaxed": -0.4}, "range_in_decades": 0.4}, "400 °C": {"prefactor_THz": 14.0, "log10_of_the_rate_per_second": {"r²SCAN": 2.9, "HSE06": 2.6, "DD-PBE0": 2.6, "HISS": 2.6, "HSE06, relaxed": 2.6}, "range_in_decades": 0.3}}}, {"hop": "Cl moves to another place", "its_move_Å": 4.37, "its_metals": {"kept": "none", "lost": "InGa", "gained": "In2Ga"}, "saddles_on_the_way": 3, "film's_change": {"furthest_move": "Cl by 4.37 Å", "move_over_0.5_Å": "1 Cl, 3 O, 1 In and 1 Zn", "bonds_broken": "1 In–O, 1 Ga–O and 1 Zn–O", "bonds_made": "1 In–O and 3 Zn–O"}, "saddle": {"its_unstable_mode_moves_most": "Cl", "its_anions": [{"atom": "Cl", "its_metals_(and_how_many_O_each_has)": "In at 2.51 Å (5 O), Ga at 2.52 Å (4 O), In at 2.66 Å (5 O)", "Bader_charge_e": -0.68}], "atoms_within_3.5_Å_of_the_moving_Cl_xyz": "Cl 0.00 0.00 0.00; In -1.46 -2.03 -0.27; Ga 1.11 1.58 -1.62; In 2.07 0.64 1.55; O 1.63 2.15 0.07; O -0.29 0.80 -2.68; O 0.84 -0.56 2.68; O -1.97 -1.37 1.72; O 0.03 -2.40 -1.75; O -1.00 1.59 2.55; Ga -2.30 0.38 2.26; O -2.70 -1.03 -1.51; In -2.72 0.98 -1.96", "imaginary_wavenumber_cm⁻¹": 56}, "end": {"it_is": "a chloride ion", "its_anions": [{"atom": "Cl", "its_metals_(and_how_many_O_each_has)": "Ga at 2.51 Å (4 O), In at 2.55 Å (4 O), In at 2.64 Å (4 O)", "Bader_charge_e": -0.66}]}, "end_over_the_start_eV": {"r²SCAN": 1.74, "HSE06": 1.54, "DD-PBE0": 1.47, "HISS": 1.3, "HSE06, relaxed": 1.53}, "barrier_eV": {"r²SCAN": 1.97, "HSE06": 1.79, "DD-PBE0": 1.72, "HISS": 1.58, "HSE06, relaxed": 1.79}, "barrier's_range_across_methods": {"eV": 0.39, "percent_of_their_mean": 22}, "zero-point_change_eV": 0.08, "rates": {"100 °C": {"prefactor_THz": 0.44, "log10_of_the_rate_per_second": {"r²SCAN": -14.9, "HSE06": -12.6, "DD-PBE0": -11.6, "HISS": -9.6, "HSE06, relaxed": -12.5}, "range_in_decades": 5.3}, "250 °C": {"prefactor_THz": 0.69, "log10_of_the_rate_per_second": {"r²SCAN": -7.1, "HSE06": -5.4, "DD-PBE0": -4.7, "HISS": -3.3, "HSE06, relaxed": -5.4}, "range_in_decades": 3.8}, "400 °C": {"prefactor_THz": 0.83, "log10_of_the_rate_per_second": {"r²SCAN": -2.8, "HSE06": -1.5, "DD-PBE0": -1.0, "HISS": 0.1, "HSE06, relaxed": -1.5}, "range_in_decades": 2.9}}}], "barriers_of_the_other_hops_that_were_found,_in_r²SCAN_at_the_lower_cutoff_eV": [2.03, 2.33]}], "note_on_the_runs": "A run of rough relaxations has up to four, with the time of all and the steps of the longest.", "run_times": ["rough r²SCAN relaxations of a search, in our DFT code, 6 runs (169 atoms): 180 to 1,424 s each on 4 vCPUs (AMD EPYC, Intel Xeon).", "rough r²SCAN bands, with their saddles and descents, in our DFT code, 29 runs (169 atoms): 303 to 4,321 s each on 4 vCPUs (AMD EPYC, AMD EPYC 9755, Intel Xeon).", "r²SCAN saddle search and single point, in our DFT code, 2 runs (169 atoms): 242 to 601 s each on 8 vCPUs (AMD EPYC, Intel Xeon).", "single points in HSE06, DD-PBE0, HISS, with the search for lower states, in our DFT code, 4 runs (169 atoms): 41 to 78 s each on one H100.", "HSE06 saddle search and single point, in our DFT code, 2 runs (169 atoms): 32 to 35 s each on one H100.", "r²SCAN relaxation and single point, in our DFT code, 2 runs (169 atoms): 395 to 644 s each on 8 vCPUs (Intel Xeon).", "HSE06 relaxation and single point, in our DFT code, 2 runs (169 atoms): 39 to 50 s each on one H100.", "the whole cell's rough r²SCAN force constants, by finite differences, in our DFT code, 3 runs (169 atoms): 191 to 195 s each on one H100."]}